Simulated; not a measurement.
{"series": "Interstitials diffusing along the Σ3 (111)[1-10] symmetric tilt boundary of IrAl (CsCl type)", "what_changes": "the moving element", "about": "These values are gathered from the members' own records, and the series may have further members that aren't given here. A pair of members is compared in the methods that have both. The methods disagree on it if two put it in opposite orders, each by more than any stated margin, and it's otherwise too close to tell if one is within that margin. Signs are counted likewise. A percentage is null where the mean size is within the margin. Agreement between methods doesn't show that they're right.", "quantities": [{"quantity": "migration barrier in the easiest direction, in eV", "methods_and_checks": ["r²SCAN forms and saddles in the DFT code, from a learned potential's search, with the other methods as single points on those structures, scaled to their own lattices. They're at 0 K, with one defect in a small periodic cell. Each migration barrier counts from the lowest state in its own cell, so a boundary that binds the mover can have a higher one than the crystal and still carry more. A migration barrier leaves out the cost of forming the defect. Antisites weren't sought beside a guest, while one of the host's own defects stands for any small group that was found with that atom less or more. Too few measurements could be compared to pass or fail our migration barriers in conducting compounds. The mean error of r²SCAN was 1.56 eV for 3 loosely measured activation energies of guests in films of TiN (205% of their size, with all of ours too high). Such measurements disagree widely, and a film may have open gaps between its grains."], "members": [{"member": "H as an interstitial", "r²SCAN": 0.81, "PBEsol": 0.78, "RPBE": 0.77}, {"member": "N as an interstitial", "r²SCAN": 0.74, "PBEsol": 0.72, "RPBE": 0.68}, {"member": "O as an interstitial", "note": "For O as an interstitial, at the boundary: its lowest form also has Ir of the clean cell over 0.7 Å from any site, as when the guest pushes an atom aside or takes its place. Its routes don't pass that form, so its barriers assume equilibrium between the forms, and leaving it may take more.", "r²SCAN": 0.68, "PBEsol": 0.58, "RPBE": 0.69}, {"member": "F as an interstitial", "note": "For F as an interstitial, at the boundary: its lowest form also has Ir of the clean cell over 0.7 Å from any site, as when the guest pushes an atom aside or takes its place. Its routes don't pass that form, so its barriers assume equilibrium between the forms, and leaving it may take more.", "r²SCAN": 1.08, "PBEsol": 1.01, "RPBE": 1.07}, {"member": "the Al interstitial", "note": "At the boundary its lowest form is Al on Ir and what that has displaced, which in r²SCAN is 0.10 eV under the lowest listed one with no antisite. For the Al interstitial, at the boundary: its lowest form has an atom on another element's site, and might come apart.", "r²SCAN": 1.01, "PBEsol": 1.02, "RPBE": 0.88}, {"member": "the Ir interstitial", "r²SCAN": 2.85, "PBEsol": 2.82, "RPBE": 2.54}], "agreement": {"margin": 0.05, "all methods": {"on_each_member's_sign": {"agree": 6, "disagree": 0}, "on_each_pair's_order": {"agree": 13, "disagree": 0, "too_close_to_tell": 2}}, "PBEsol against r²SCAN": {"on_each_member's_sign": {"agree": 6, "disagree": 0}, "on_each_pair's_order": {"agree": 14, "disagree": 0, "too_close_to_tell": 1}, "mean_difference": -0.04, "mean_absolute_difference_as_percent_of_the_mean_size": 3.6, "mean_absolute_difference_in_changes_between_members_as_percent_of_their_mean_size": 5.8}, "RPBE against r²SCAN": {"on_each_member's_sign": {"agree": 6, "disagree": 0}, "on_each_pair's_order": {"agree": 14, "disagree": 0, "too_close_to_tell": 1}, "mean_difference": -0.09, "mean_absolute_difference_as_percent_of_the_mean_size": 7.8, "mean_absolute_difference_in_changes_between_members_as_percent_of_their_mean_size": 16.4}}}, {"quantity": "segregation energy of the lowest state, in eV (negative where it's bound)", "methods_and_checks": [{"for": ["H as an interstitial"], "about": "r²SCAN forms and saddles in the DFT code, from a learned potential's search, with the other methods as single points on those structures, scaled to their own lattices. They're at 0 K, with one defect in a small periodic cell. Each migration barrier counts from the lowest state in its own cell, so a boundary that binds the mover can have a higher one than the crystal and still carry more. A migration barrier leaves out the cost of forming the defect. Antisites weren't sought beside a guest, while one of the host's own defects stands for any small group that was found with that atom less or more. Too few measurements could be compared to pass or fail our migration barriers in conducting compounds. The mean error of r²SCAN was 1.56 eV for 3 loosely measured activation energies of guests in films of TiN (205% of their size, with all of ours too high). Such measurements disagree widely, and a film may have open gaps between its grains."}, {"for": ["N as an interstitial", "O as an interstitial", "F as an interstitial", "the Al interstitial", "the Ir interstitial"], "about": "r²SCAN forms and saddles in the DFT code, from a learned potential's search, with the other methods as single points on those structures, scaled to their own lattices. They're at 0 K, with one defect in a small periodic cell. Each migration barrier counts from the lowest state in its own cell, so a boundary that binds the mover can have a higher one than the crystal and still carry more. A migration barrier leaves out the cost of forming the defect. Antisites weren't sought beside a guest, while one of the host's own defects stands for any small group that was found with that atom less or more. Too few measurements could be compared to pass or fail our migration barriers in conducting compounds. The mean error of r²SCAN was 1.56 eV for 3 loosely measured activation energies of guests in films of TiN (205% of their size, with all of ours too high). Such measurements disagree widely, and a film may have open gaps between its grains. The perfect crystal's energy, from which a segregation energy counts, is corrected to a cell of 432 sites, by r²SCAN's change there, in every method. "}], "members": [{"member": "H as an interstitial", "r²SCAN": -1.62, "PBEsol": -1.52, "RPBE": -1.42}, {"member": "N as an interstitial", "r²SCAN": -2.3, "PBEsol": -2.12, "RPBE": -1.99}, {"member": "O as an interstitial", "note": "For O as an interstitial, at the boundary: its lowest form also has Ir of the clean cell over 0.7 Å from any site, as when the guest pushes an atom aside or takes its place. Its routes don't pass that form, so its barriers assume equilibrium between the forms, and leaving it may take more.", "r²SCAN": -2.46, "PBEsol": -2.13, "RPBE": -2.19}, {"member": "F as an interstitial", "note": "For F as an interstitial, at the boundary: its lowest form also has Ir of the clean cell over 0.7 Å from any site, as when the guest pushes an atom aside or takes its place. Its routes don't pass that form, so its barriers assume equilibrium between the forms, and leaving it may take more.", "r²SCAN": -3.79, "PBEsol": -3.47, "RPBE": -3.5}, {"member": "the Al interstitial", "note": "At the boundary its lowest form is Al on Ir and what that has displaced, which in r²SCAN is 0.10 eV under the lowest listed one with no antisite. For the Al interstitial, at the boundary: its lowest form has an atom on another element's site, and might come apart.", "r²SCAN": -8.05, "PBEsol": -7.73, "RPBE": -7.13}, {"member": "the Ir interstitial", "r²SCAN": -8.43, "PBEsol": -8.05, "RPBE": -7.34}], "agreement": {"margin": 0.05, "all methods": {"on_each_member's_sign": {"agree": 6, "disagree": 0}, "on_each_pair's_order": {"agree": 14, "disagree": 0, "too_close_to_tell": 1}}, "PBEsol against r²SCAN": {"on_each_member's_sign": {"agree": 6, "disagree": 0}, "on_each_pair's_order": {"agree": 14, "disagree": 0, "too_close_to_tell": 1}, "mean_difference": 0.272, "mean_absolute_difference_as_percent_of_the_mean_size": 6.1, "mean_absolute_difference_in_changes_between_members_as_percent_of_their_mean_size": 3.5}, "RPBE against r²SCAN": {"on_each_member's_sign": {"agree": 6, "disagree": 0}, "on_each_pair's_order": {"agree": 15, "disagree": 0}, "mean_difference": 0.513, "mean_absolute_difference_as_percent_of_the_mean_size": 11.6, "mean_absolute_difference_in_changes_between_members_as_percent_of_their_mean_size": 12.2}}}, {"quantity": "migration barrier in the easiest direction less the perfect crystal's, in eV", "methods_and_checks": ["r²SCAN forms and saddles in the DFT code, from a learned potential's search, with the other methods as single points on those structures, scaled to their own lattices. They're at 0 K, with one defect in a small periodic cell. Each migration barrier counts from the lowest state in its own cell, so a boundary that binds the mover can have a higher one than the crystal and still carry more. A migration barrier leaves out the cost of forming the defect. Antisites weren't sought beside a guest, while one of the host's own defects stands for any small group that was found with that atom less or more. Too few measurements could be compared to pass or fail our migration barriers in conducting compounds. The mean error of r²SCAN was 1.56 eV for 3 loosely measured activation energies of guests in films of TiN (205% of their size, with all of ours too high). Such measurements disagree widely, and a film may have open gaps between its grains."], "members": [{"member": "H as an interstitial", "r²SCAN": 0.25, "PBEsol": 0.23, "RPBE": 0.21}, {"member": "N as an interstitial", "r²SCAN": 0.26, "PBEsol": 0.23, "RPBE": 0.23}, {"member": "O as an interstitial", "note": "For O as an interstitial, at the boundary: its lowest form also has Ir of the clean cell over 0.7 Å from any site, as when the guest pushes an atom aside or takes its place. Its routes don't pass that form, so its barriers assume equilibrium between the forms, and leaving it may take more.", "r²SCAN": 0.42, "PBEsol": 0.29, "RPBE": 0.44}, {"member": "F as an interstitial", "note": "For F as an interstitial, at the boundary: its lowest form also has Ir of the clean cell over 0.7 Å from any site, as when the guest pushes an atom aside or takes its place. Its routes don't pass that form, so its barriers assume equilibrium between the forms, and leaving it may take more.", "r²SCAN": 0.58, "PBEsol": 0.62, "RPBE": 0.67}, {"member": "the Al interstitial", "note": "At the boundary its lowest form is Al on Ir and what that has displaced, which in r²SCAN is 0.10 eV under the lowest listed one with no antisite. For the Al interstitial, at the boundary: its lowest form has an atom on another element's site, and might come apart.", "r²SCAN": 0.42, "PBEsol": 0.51, "RPBE": 0.38}, {"member": "the Ir interstitial", "r²SCAN": 2.19, "PBEsol": 2.2, "RPBE": 1.97}], "agreement": {"margin": 0.05, "all methods": {"on_each_member's_sign": {"agree": 6, "disagree": 0}, "on_each_pair's_order": {"agree": 13, "disagree": 1, "too_close_to_tell": 1}}, "PBEsol against r²SCAN": {"on_each_member's_sign": {"agree": 6, "disagree": 0}, "on_each_pair's_order": {"agree": 13, "disagree": 0, "too_close_to_tell": 2}, "mean_difference": -0.00667, "mean_absolute_difference_as_percent_of_the_mean_size": 7.8, "mean_absolute_difference_in_changes_between_members_as_percent_of_their_mean_size": 12.6}, "RPBE against r²SCAN": {"on_each_member's_sign": {"agree": 6, "disagree": 0}, "on_each_pair's_order": {"agree": 13, "disagree": 0, "too_close_to_tell": 2}, "mean_difference": -0.0367, "mean_absolute_difference_as_percent_of_the_mean_size": 10.7, "mean_absolute_difference_in_changes_between_members_as_percent_of_their_mean_size": 16.3}}}, {"quantity": "activation energy of that mover's dilute flux in the easiest direction less the perfect crystal's, in eV (with the segregation energy counted)", "methods_and_checks": [{"for": ["H as an interstitial"], "about": "r²SCAN forms and saddles in the DFT code, from a learned potential's search, with the other methods as single points on those structures, scaled to their own lattices. They're at 0 K, with one defect in a small periodic cell. Each migration barrier counts from the lowest state in its own cell, so a boundary that binds the mover can have a higher one than the crystal and still carry more. A migration barrier leaves out the cost of forming the defect. Antisites weren't sought beside a guest, while one of the host's own defects stands for any small group that was found with that atom less or more. Too few measurements could be compared to pass or fail our migration barriers in conducting compounds. The mean error of r²SCAN was 1.56 eV for 3 loosely measured activation energies of guests in films of TiN (205% of their size, with all of ours too high). Such measurements disagree widely, and a film may have open gaps between its grains."}, {"for": ["N as an interstitial", "O as an interstitial", "F as an interstitial", "the Al interstitial", "the Ir interstitial"], "about": "r²SCAN forms and saddles in the DFT code, from a learned potential's search, with the other methods as single points on those structures, scaled to their own lattices. They're at 0 K, with one defect in a small periodic cell. Each migration barrier counts from the lowest state in its own cell, so a boundary that binds the mover can have a higher one than the crystal and still carry more. A migration barrier leaves out the cost of forming the defect. Antisites weren't sought beside a guest, while one of the host's own defects stands for any small group that was found with that atom less or more. Too few measurements could be compared to pass or fail our migration barriers in conducting compounds. The mean error of r²SCAN was 1.56 eV for 3 loosely measured activation energies of guests in films of TiN (205% of their size, with all of ours too high). Such measurements disagree widely, and a film may have open gaps between its grains. The perfect crystal's energy, from which a segregation energy counts, is corrected to a cell of 432 sites, by r²SCAN's change there, in every method. "}], "members": [{"member": "H as an interstitial", "r²SCAN": -1.38, "PBEsol": -1.29, "RPBE": -1.2}, {"member": "N as an interstitial", "r²SCAN": -2.04, "PBEsol": -1.89, "RPBE": -1.76}, {"member": "O as an interstitial", "note": "For O as an interstitial, at the boundary: its lowest form also has Ir of the clean cell over 0.7 Å from any site, as when the guest pushes an atom aside or takes its place. Its routes don't pass that form, so its barriers assume equilibrium between the forms, and leaving it may take more.", "r²SCAN": -2.04, "PBEsol": -1.84, "RPBE": -1.75}, {"member": "F as an interstitial", "note": "For F as an interstitial, at the boundary: its lowest form also has Ir of the clean cell over 0.7 Å from any site, as when the guest pushes an atom aside or takes its place. Its routes don't pass that form, so its barriers assume equilibrium between the forms, and leaving it may take more.", "r²SCAN": -3.21, "PBEsol": -2.85, "RPBE": -2.83}, {"member": "the Al interstitial", "note": "At the boundary its lowest form is Al on Ir and what that has displaced, which in r²SCAN is 0.10 eV under the lowest listed one with no antisite. For the Al interstitial, at the boundary: its lowest form has an atom on another element's site, and might come apart.", "r²SCAN": -7.63, "PBEsol": -7.22, "RPBE": -6.75}, {"member": "the Ir interstitial", "r²SCAN": -6.23, "PBEsol": -5.85, "RPBE": -5.38}], "agreement": {"margin": 0.05, "all methods": {"on_each_member's_sign": {"agree": 6, "disagree": 0}, "on_each_pair's_order": {"agree": 14, "disagree": 0, "too_close_to_tell": 1}}, "PBEsol against r²SCAN": {"on_each_member's_sign": {"agree": 6, "disagree": 0}, "on_each_pair's_order": {"agree": 14, "disagree": 0, "too_close_to_tell": 1}, "mean_difference": 0.265, "mean_absolute_difference_as_percent_of_the_mean_size": 7.1, "mean_absolute_difference_in_changes_between_members_as_percent_of_their_mean_size": 5.4}, "RPBE against r²SCAN": {"on_each_member's_sign": {"agree": 6, "disagree": 0}, "on_each_pair's_order": {"agree": 14, "disagree": 0, "too_close_to_tell": 1}, "mean_difference": 0.477, "mean_absolute_difference_as_percent_of_the_mean_size": 12.7, "mean_absolute_difference_in_changes_between_members_as_percent_of_their_mean_size": 11.8}}}]}